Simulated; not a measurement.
{"material": "P-3m1 Ba₅Ta₄O₁₅(0001) on P-3m1 BaMg₂Bi₂(0001)", "family": "junctions of semiconductors and insulators", "design": {"substrate": "BaMg2Bi2", "film": "Ba5Ta4O15", "fit": 1}, "method": "One abrupt interface between two stoichiometric slabs in vacuum, at 0 K, with the film strained to the substrate. Indices are on the axes of each space group's standard setting. Each crystal was relaxed beforehand in r²SCAN+rVV10 in VASP. The learned potential PET-MAD ranked its faces and endings, and with D3 chose the arrangement, and but for magnetic metals and some other magnets set the film's thinning and inner displacements and each slab's far face, which DFT holds as they are. r²SCAN+rVV10 in our DFT code (PAW, 480 eV, dipole correction) relaxed up to 6 Å on each side of the interface, and the same atoms of each slab alone, for up to three pairs of endings. The values are those of the pair with the highest work of separation less the cost of its two cuts, which is the potential's less what the bare slabs gain in DFT. Band edges are those of the unstrained bulk crystals in HSE06, plus any spin–orbit shift, lined up by the atoms' potentials in each slab's middle, and followed to the interface along any field there. The spin–orbit shifts of BaMg₂Bi₂ are HSE06's own, on that build. They're how far the whole zone's edges move, against the mean potential, when the coupling is turned on. The spin–orbit shifts of Ba₅Ta₄O₁₅ are from r²SCAN in VASP.", "check_against_measurements": {"summary": "The valence offsets were compared with published measurements on 103 pairs, whatever face was measured, and the conduction offsets on 40, many of them derived from measured gaps. They were 0.91 and 0.93 eV off (root mean square). Half of the valence offsets were within 0.38 eV, but 19 missed by over 1 eV, and the worst by 3.9 eV. Sorted afterwards, those with a face that is said to be made neutral by a partly filled plane, or with a warning of a field, did no better than predicting no change, and those with a gap of over 6 eV were about 1.2 eV off. The work and the dipole are unchecked. About a fifth of the library was added after this comparison: most of its magnets, ordered alloys and semimetals, every crystal of over 24 atoms, and those with Pr, Nd or a noble gas.", "properties": {"valence offset": {"bar": "missed, with a mean error in a change of 0.92 eV, against a bar of 0.35 and 1.76 for predicting no change", "least_change_taken_as_resolved": "0.95 eV"}, "conduction offset": {"bar": "missed, with a mean error in a change of 0.70 eV, against a bar of 0.35 and 1.42 for predicting no change", "least_change_taken_as_resolved": "0.95 eV"}}}, "warnings": ["Nothing tests how far the two crystals would react in time, or whether this interface could be grown. Other faces, endings or oxygen contents can give very different values."], "caution": "Some of these results are doubtful; see the notes after them.", "substrate": {"formula": "BaMg2Bi2", "space_group": "P-3m1", "lattice_lengths_A": [4.86, 4.86, 8.248], "face": "(0001)", "cells_in_the_ending": 1, "outer_planes_before_relaxing": "Mg, Bi at 0.9 Å", "on_the_relaxed_bare_face": "each element's outermost atom lies at a depth of 0.0 Å for Mg, 0.6 Å for Bi and 2.9 Å for Ba", "hse06_gap_eV": 0.49, "r2scan_rvv10_gap_without_spin_orbit_coupling_eV": 1.05, "spin_orbit_coupling_included": true, "bare_ionisation_energy_eV": 3.5, "bare_electron_affinity_eV": 3.02}, "film": {"formula": "Ba5Ta4O15", "space_group": "P-3m1", "lattice_lengths_A": [5.779, 5.779, 11.782], "face": "(0001)", "cells_in_the_ending": 1, "outer_planes_before_relaxing": "Ba, O₃ at 0.5 Å, Ta at 1.4 Å, BaO₃ at 2.8 Å", "on_the_relaxed_bare_face": "each element's outermost atom lies at a depth of 0.0 Å for Ba, 0.4 Å for O and 1.3 Å for Ta", "note": "The lattice lengths are the unstrained crystal's, and the bare levels the strained film's.", "hse06_gap_eV": 4.35, "r2scan_rvv10_gap_without_spin_orbit_coupling_eV": 3.53, "spin_orbit_coupling_included": true, "bare_ionisation_energy_eV": 5.31, "bare_electron_affinity_eV": 0.96}, "fit": "3 cells of Ba₅Ta₄O₁₅(0001) on 4 of BaMg₂Bi₂(0001), with [10-10] along [11-20], in 81.8 Å² and 204 atoms; the film is strained by −2.9% and −2.9% in the plane and +2.7% along its normal", "values": {"valence_offset_eV": -4.29, "conduction_offset_eV": -0.43, "work_of_separation_J_per_m2": 0.67, "shortest_distance_across_A": 2.09, "interface_dipole_eV": -2.48, "alignment": "staggered (type II), with the lower conduction edge in Ba₅Ta₄O₁₅ and the higher valence edge in BaMg₂Bi₂"}, "standard_errors": {}, "definitions": {"valence_offset_eV": "The film's valence edge less the substrate's.", "conduction_offset_eV": "The film's conduction edge less the substrate's.", "work_of_separation_J_per_m2": "The energy to part the interface into two relaxed slabs, with the film still strained.", "shortest_distance_across_A": "The shortest distance between an atom of the substrate and one of the film.", "interface_dipole_eV": "How far joining raises the film's levels against the substrate's, from where a common vacuum level puts them."}, "search": ["the learned potential PET-MAD, with D3's dispersion, relaxed 32 placings, and has a work of separation of 0.72 J/m² for this one", "BaMg₂Bi₂ ends, before relaxing and in one cell of its face, in Mg, Bi at 0.9 Å", "Ba₅Ta₄O₁₅ ends, before relaxing and in one cell of its face, in Ba, O₃ at 0.5 Å, Ta at 1.4 Å, BaO₃ at 2.8 Å"], "other_endings": [], "bonding": "shortest distance across 2.09 Å (O–Mg, the film's atom first); contacts within 1.17 times their covalent radii and 0.7 Å of both atoms' shortest: O–Mg 3.7 per nm² at 2.09 Å, Ba–Mg 1.2 per nm² at 3.20 Å, Ba–Bi 4.9 per nm² at 3.37–3.99 Å", "structure": {"cell_A": [[9.721, 0.0, 0.0], [-4.86, 8.419, 0.0], [0.0, 0.0, 60.48]], "symbols": "Mg Bi Ba Bi Mg Mg Bi Ba Bi Mg Mg Bi Ba Bi Mg Mg Bi Ba Bi Mg Mg Bi Ba Bi Mg Mg Bi Ba Bi Mg Mg Bi Ba Bi Mg Mg Bi Ba Bi Mg Mg Bi Ba Bi Mg Mg Bi Ba Bi Mg Mg Bi Ba Bi Mg Mg Bi Ba Bi Mg Ba O O O Ta Ba O O O Ta Ba O O O Ta O O O Ba Ta O O O Ba Ba O O O Ta Ba O O O Ta Ba O O O Ta O O O Ba Ta O O O Ba Ba O O O Ta Ba O O O Ta Ba O O O Ta O O O Ba Ta O O O Ba Ba O O O Ta Ba O O O Ta Ba O O O Ta O O O Ba Ta O O O Ba Ba O O O Ta Ba O O O Ta Ba O O O Ta O O O Ba Ta O O O Ba Ba O O O Ta Ba O O O Ta Ba O O O Ta O O O Ba Ta O O O Ba", "substrate_atoms": 60, "positions_from_the_learned_potential_A": [[2.43, 1.41, 6.73], [-0.0, 2.81, 7.28], [0.0, 0.0, 9.58], [2.43, 1.4, 11.78], [0.0, 2.81, 12.72], [2.43, 1.4, 14.73], [0.0, 2.81, 15.66], [0.0, 0.0, 17.85], [2.43, 1.4, 20.03], [0.0, 2.81, 20.96], [2.43, 1.4, 22.98], [0.0, 2.81, 23.91], [4.86, 8.42, 26.19], [2.37, 1.38, 28.37], [-0.05, 2.9, 29.49], [-0.0, 5.61, 6.73], [-2.43, 7.02, 7.28], [-2.43, 4.21, 9.58], [0.0, 5.61, 11.78], [-2.43, 7.02, 12.72], [0.0, 5.61, 14.73], [-2.43, 7.02, 15.66], [-2.43, 4.21, 17.85], [0.0, 5.61, 20.03], [-2.43, 7.02, 20.96], [0.0, 5.61, 22.98], [-2.43, 7.02, 23.91], [-2.37, 4.24, 26.15], [-0.0, 5.61, 28.35], [-2.33, 7.01, 29.5], [7.29, 1.41, 6.73], [4.86, 2.81, 7.28], [4.86, 0.0, 9.58], [7.29, 1.4, 11.78], [4.86, 2.81, 12.72], [7.29, 1.4, 14.73], [4.86, 2.81, 15.66], [4.86, 0.0, 17.85], [7.29, 1.4, 20.03], [4.86, 2.81, 20.96], [7.29, 1.4, 22.98], [4.86, 2.81, 23.91], [-0.0, 8.34, 26.15], [7.33, 1.35, 28.38], [4.86, 2.8, 28.21], [4.86, 5.61, 6.73], [2.43, 7.02, 7.28], [2.43, 4.21, 9.58], [4.86, 5.61, 11.78], [2.43, 7.02, 12.72], [4.86, 5.61, 14.73], [2.43, 7.02, 15.66], [2.43, 4.21, 17.85], [4.86, 5.61, 20.03], [2.43, 7.02, 20.96], [4.86, 5.61, 22.98], [2.43, 7.02, 23.91], [2.36, 4.25, 26.15], [4.87, 5.67, 28.38], [2.37, 6.91, 29.5], [3.22, 5.61, 53.75], [0.97, 4.29, 53.28], [0.64, 7.12, 53.27], [-1.65, 5.42, 53.27], [1.6, 8.41, 52.4], [-0.01, 5.61, 51.2], [2.38, 6.98, 50.91], [2.46, 4.19, 50.91], [4.84, 5.65, 50.91], [3.23, 5.61, 49.86], [1.61, 8.41, 48.6], [4.04, 7.01, 48.6], [1.61, 5.61, 48.6], [4.04, 4.2, 48.6], [-0.01, 5.61, 47.35], [0.8, 4.21, 46.3], [0.8, 7.01, 46.3], [-1.63, 5.61, 46.3], [3.23, 5.61, 46.04], [1.61, 8.41, 44.83], [2.37, 6.99, 43.94], [2.46, 4.17, 43.93], [4.86, 5.66, 43.93], [-0.01, 5.61, 43.35], [3.23, 5.61, 41.76], [0.85, 4.22, 41.17], [0.76, 7.04, 41.17], [-1.64, 5.56, 41.17], [1.61, 8.41, 40.27], [-0.01, 5.61, 39.06], [2.42, 7.01, 38.81], [2.42, 4.2, 38.8], [4.85, 5.61, 38.8], [3.23, 5.61, 37.75], [1.61, 8.41, 36.5], [4.04, 7.01, 36.5], [1.61, 5.61, 36.5], [4.04, 4.2, 36.5], [-0.01, 5.61, 35.3], [0.74, 4.2, 34.17], [0.83, 6.96, 34.16], [-1.61, 5.66, 34.17], [3.24, 5.59, 33.98], [1.63, 8.41, 32.72], [2.36, 7.1, 31.54], [2.47, 4.18, 31.93], [4.81, 5.64, 31.96], [-0.01, 5.61, 31.75], [8.08, 2.81, 53.75], [5.83, 1.48, 53.28], [5.5, 4.31, 53.27], [3.21, 2.61, 53.27], [6.47, 5.61, 52.4], [4.85, 2.8, 51.2], [7.25, 4.18, 50.91], [7.32, 1.38, 50.91], [-0.02, 2.84, 50.91], [8.09, 2.8, 49.86], [6.47, 5.61, 48.6], [-0.82, 4.2, 48.6], [6.47, 2.8, 48.6], [8.9, 1.4, 48.6], [4.85, 2.8, 47.35], [5.66, 1.4, 46.3], [5.66, 4.2, 46.3], [3.23, 2.8, 46.3], [8.09, 2.8, 46.04], [6.47, 5.61, 44.83], [7.23, 4.19, 43.94], [7.32, 1.36, 43.93], [-0.0, 2.85, 43.93], [4.85, 2.8, 43.35], [8.09, 2.8, 41.76], [5.71, 1.41, 41.17], [5.62, 4.24, 41.17], [3.22, 2.76, 41.17], [6.47, 5.61, 40.27], [4.85, 2.8, 39.06], [7.28, 4.2, 38.81], [7.28, 1.4, 38.8], [-0.02, 2.8, 38.8], [8.09, 2.8, 37.75], [6.47, 5.61, 36.5], [-0.82, 4.2, 36.5], [6.47, 2.8, 36.5], [8.9, 1.4, 36.5], [4.85, 2.8, 35.27], [5.67, 1.39, 34.23], [5.65, 4.22, 34.22], [3.22, 2.79, 34.23], [8.06, 2.8, 33.98], [6.46, 5.63, 32.72], [7.23, 4.17, 31.94], [7.32, 1.42, 31.96], [0.1, 2.81, 31.54], [4.85, 2.8, 31.41], [3.22, 0.0, 53.75], [-3.89, 7.09, 53.28], [0.64, 1.51, 53.27], [3.21, 8.22, 53.27], [1.6, 2.8, 52.4], [4.85, 8.42, 51.2], [2.38, 1.37, 50.91], [-2.4, 6.99, 50.91], [4.84, 0.04, 50.91], [-1.63, 8.41, 49.86], [1.61, 2.8, 48.6], [4.04, 1.4, 48.6], [-3.25, 8.42, 48.6], [-0.82, 7.01, 48.6], [4.85, 8.41, 47.35], [5.66, 7.01, 46.3], [0.8, 1.39, 46.3], [3.23, 8.41, 46.3], [-1.63, 8.41, 46.04], [1.61, 2.8, 44.83], [2.37, 1.38, 43.94], [-2.4, 6.98, 43.93], [4.86, 0.04, 43.93], [4.85, 8.41, 43.35], [-1.63, 8.41, 41.76], [-4.01, 7.02, 41.17], [0.76, 1.43, 41.17], [3.22, 8.37, 41.17], [1.61, 2.8, 40.27], [4.85, 8.41, 39.06], [2.42, 1.39, 38.81], [-2.44, 7.01, 38.8], [-0.02, 8.41, 38.8], [-1.63, 8.41, 37.75], [1.61, 2.8, 36.5], [4.04, 1.4, 36.5], [-3.25, 8.42, 36.5], [-0.82, 7.01, 36.5], [4.85, 8.41, 35.28], [-4.01, 7.06, 34.18], [0.73, 1.42, 34.17], [3.24, 8.34, 34.18], [3.24, 0.02, 33.98], [1.59, 2.79, 32.72], [2.41, 1.35, 31.96], [-2.49, 6.91, 31.54], [4.84, 0.06, 31.94], [4.85, 8.42, 31.38]], "relaxed_positions_A": [[2.43, 1.41, 6.73], [-0.0, 2.81, 7.28], [0.0, 0.0, 9.58], [2.43, 1.4, 11.78], [0.0, 2.81, 12.72], [2.43, 1.4, 14.73], [0.0, 2.81, 15.66], [0.0, 0.0, 17.85], [2.43, 1.4, 20.03], [0.0, 2.81, 20.96], [2.43, 1.4, 22.98], [0.0, 2.81, 23.91], [4.86, 8.42, 26.13], [2.35, 1.41, 28.39], [-0.1, 2.91, 29.45], [-0.0, 5.61, 6.73], [-2.43, 7.02, 7.28], [-2.43, 4.21, 9.58], [0.0, 5.61, 11.78], [-2.43, 7.02, 12.72], [0.0, 5.61, 14.73], [-2.43, 7.02, 15.66], [-2.43, 4.21, 17.85], [0.0, 5.61, 20.03], [-2.43, 7.02, 20.96], [0.0, 5.61, 22.98], [-2.43, 7.02, 23.91], [-2.36, 4.25, 26.08], [-0.01, 5.61, 28.32], [-2.3, 7.05, 29.45], [7.29, 1.41, 6.73], [4.86, 2.81, 7.28], [4.86, 0.0, 9.58], [7.29, 1.4, 11.78], [4.86, 2.81, 12.72], [7.29, 1.4, 14.73], [4.86, 2.81, 15.66], [4.86, 0.0, 17.85], [7.29, 1.4, 20.03], [4.86, 2.81, 20.96], [7.29, 1.4, 22.98], [4.86, 2.81, 23.91], [-0.01, 8.33, 26.08], [7.32, 1.34, 28.39], [4.86, 2.81, 28.14], [4.86, 5.61, 6.73], [2.43, 7.02, 7.28], [2.43, 4.21, 9.58], [4.86, 5.61, 11.78], [2.43, 7.02, 12.72], [4.86, 5.61, 14.73], [2.43, 7.02, 15.66], [2.43, 4.21, 17.85], [4.86, 5.61, 20.03], [2.43, 7.02, 20.96], [4.86, 5.61, 22.98], [2.43, 7.02, 23.91], [2.36, 4.26, 26.09], [4.89, 5.67, 28.39], [2.38, 6.88, 29.46], [3.22, 5.62, 53.76], [0.97, 4.29, 53.28], [0.64, 7.12, 53.28], [-1.65, 5.42, 53.28], [1.6, 8.42, 52.4], [-0.02, 5.61, 51.2], [2.38, 6.99, 50.91], [2.46, 4.19, 50.91], [4.84, 5.65, 50.91], [3.23, 5.61, 49.86], [1.61, 8.42, 48.61], [4.04, 7.01, 48.61], [1.61, 5.61, 48.61], [4.04, 4.21, 48.61], [-0.01, 5.61, 47.36], [0.8, 4.21, 46.31], [0.79, 7.01, 46.3], [-1.63, 5.61, 46.31], [3.23, 5.61, 46.05], [1.61, 8.42, 44.84], [2.37, 7.0, 43.94], [2.46, 4.17, 43.94], [4.86, 5.66, 43.94], [-0.01, 5.61, 43.35], [3.23, 5.61, 41.76], [0.84, 4.22, 41.18], [0.76, 7.05, 41.18], [-1.65, 5.56, 41.18], [1.61, 8.42, 40.28], [-0.01, 5.61, 39.07], [2.42, 7.01, 38.81], [2.42, 4.21, 38.81], [4.84, 5.61, 38.81], [3.23, 5.61, 37.76], [1.61, 8.42, 36.51], [4.04, 7.01, 36.51], [1.61, 5.61, 36.51], [4.04, 4.21, 36.51], [-0.01, 5.61, 35.28], [0.74, 4.2, 34.18], [0.84, 6.97, 34.18], [-1.61, 5.67, 34.18], [3.24, 5.58, 33.96], [1.64, 8.4, 32.7], [2.36, 7.09, 31.53], [2.46, 4.18, 31.94], [4.81, 5.64, 31.97], [-0.01, 5.61, 31.69], [8.08, 2.81, 53.76], [5.83, 1.48, 53.28], [5.5, 4.32, 53.28], [3.21, 2.61, 53.28], [6.46, 5.61, 52.4], [4.84, 2.81, 51.2], [7.24, 4.18, 50.91], [7.32, 1.38, 50.91], [-0.02, 2.85, 50.91], [8.09, 2.8, 49.86], [6.47, 5.61, 48.61], [-0.82, 4.21, 48.61], [6.47, 2.81, 48.61], [8.9, 1.4, 48.61], [4.85, 2.8, 47.36], [5.66, 1.4, 46.31], [5.66, 4.2, 46.3], [3.23, 2.8, 46.31], [8.09, 2.8, 46.05], [6.47, 5.61, 44.84], [7.23, 4.19, 43.94], [7.32, 1.37, 43.94], [-0.0, 2.85, 43.94], [4.85, 2.8, 43.35], [8.09, 2.8, 41.76], [5.71, 1.42, 41.18], [5.62, 4.24, 41.18], [3.22, 2.76, 41.18], [6.47, 5.61, 40.28], [4.85, 2.8, 39.07], [7.28, 4.2, 38.81], [7.28, 1.4, 38.81], [-0.02, 2.81, 38.81], [8.09, 2.8, 37.76], [6.47, 5.61, 36.51], [-0.82, 4.21, 36.51], [6.47, 2.81, 36.51], [8.9, 1.4, 36.51], [4.85, 2.8, 35.25], [5.67, 1.39, 34.24], [5.66, 4.23, 34.24], [3.21, 2.8, 34.24], [8.06, 2.81, 33.96], [6.46, 5.65, 32.7], [7.23, 4.18, 31.94], [7.32, 1.42, 31.97], [0.09, 2.82, 31.53], [4.85, 2.8, 31.35], [3.22, 0.0, 53.76], [-3.89, 7.1, 53.28], [0.64, 1.51, 53.28], [3.21, 8.23, 53.28], [1.6, 2.8, 52.4], [4.84, 8.42, 51.2], [2.38, 1.38, 50.91], [-2.4, 7.0, 50.91], [4.84, 0.04, 50.91], [-1.63, 8.42, 49.86], [1.61, 2.8, 48.61], [4.04, 1.4, 48.61], [-3.25, 8.42, 48.61], [-0.82, 7.01, 48.61], [4.85, 8.42, 47.36], [5.66, 7.02, 46.31], [0.79, 1.4, 46.3], [3.23, 8.42, 46.31], [-1.63, 8.42, 46.05], [1.61, 2.8, 44.84], [2.37, 1.38, 43.94], [-2.4, 6.98, 43.94], [4.86, 0.05, 43.94], [4.85, 8.42, 43.35], [-1.63, 8.42, 41.76], [-4.02, 7.03, 41.18], [0.76, 1.44, 41.18], [3.22, 8.37, 41.18], [1.61, 2.8, 40.28], [4.85, 8.42, 39.07], [2.42, 1.4, 38.81], [-2.44, 7.01, 38.81], [-0.02, 8.42, 38.81], [-1.63, 8.42, 37.76], [1.61, 2.8, 36.51], [4.04, 1.4, 36.51], [-3.25, 8.42, 36.51], [-0.82, 7.01, 36.51], [4.85, 8.42, 35.25], [-4.01, 7.05, 34.19], [0.73, 1.43, 34.19], [3.23, 8.35, 34.19], [3.25, 0.02, 33.96], [1.58, 2.78, 32.7], [2.41, 1.35, 31.97], [-2.48, 6.92, 31.53], [4.85, 0.05, 31.94], [4.85, 8.42, 31.28]], "largest_force_eV_per_A": 0.071}, "notes_on_the_results": {"warnings": ["In the slab of Ba₅Ta₄O₁₅, the elements' potentials have shifted from the bulk's by amounts that differ by 0.27 eV, and their mean places its edges.", "The comparison with measurements had no search of the whole zone, and took every spin–orbit shift from r²SCAN, so it doesn't test how the edges of BaMg₂Bi₂ are found here."]}, "run_times": ["structure search with the learned potential PET-MAD and D3 (204 atoms): 672 s on 16 vCPUs (AMD EPYC).", "r²SCAN+rVV10 potentials and edges of a bulk crystal in our DFT code, 2 runs (5 to 24 atoms): 4 to 6 s each on 16 vCPUs (AMD EPYC).", "HSE06 band edges of a bulk crystal in our DFT code (5 atoms): 9 s on 16 vCPUs (AMD EPYC).", "HSE06 band edges of a bulk crystal in our DFT code (24 atoms): 8 s on 60 vCPUs (AMD EPYC).", "r²SCAN+rVV10 relaxation of a slab in our DFT code, 3 runs (60 to 204 atoms): 40 to 1,617 s each on 16 vCPUs (AMD EPYC, Intel Xeon).", "r²SCAN+rVV10 single point of a slab in our DFT code (204 atoms): 843 s on 60 vCPUs (Intel Xeon).", "r²SCAN+rVV10 single point of a slab in our DFT code, 2 runs (60 to 144 atoms): 50 to 226 s each on 16 vCPUs (AMD EPYC).", "HSE06 band edges of BaMg₂Bi₂, at listed points and over the zone, in our DFT code (5 atoms): 14 s on 16 vCPUs (Intel Xeon).", "HSE06 band edges of BaMg₂Bi₂ over the zone, without and with spin–orbit coupling, each started from r²SCAN, in our DFT code (5 atoms): 392 s on 16 vCPUs (Intel Xeon).", "HSE06 band edges of Ba₅Ta₄O₁₅, at listed points and over the zone, in our DFT code (24 atoms): 30 s on 16 vCPUs (Intel Xeon)."]}